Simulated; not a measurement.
{"formula": "La2Se5", "space_group": "Cmcm", "property": "Bader charges", "method": {"name": "r²SCAN+rVV10, with Bader's analysis of the density", "program": "our DFT code", "known_error": "In our tests on over 100 crystals, our DFT code's and VASP's mean charges of an element differed by 0.01 e in the median, and by about 0.3 e at most, in perchlorates, where our DFT code's match a calculation with all the electrons."}, "notes": ["Sites are numbered by element in the order of the structure's list, and are given only where an element's atoms differ by 0.05 e or more.", "A Bader charge is not an oxidation state: in a salt it's usually smaller, and in an alloy it also counts how the atoms share the space.", "Our own script averages the atoms' charges, and gives any maximum of the density on a bond between two like atoms of a non-metal or metalloid to those atoms.", "Electrons between the atoms, as in an electride, count as an atom's unless the density has a maximum there."], "values": {"mean_charges_e": {"La": 1.79, "Se": -0.72}, "charges_of_unlike_sites_e": {"Se1": -1.19, "Se2": -1.2, "Se3": -0.32, "Se4": -0.56, "Se5": -0.31}, "mean_basin_volumes_Å3": {"La": 20.3, "Se": 27.6}}, "structure": {"cell": {"a": 4.088, "b": 42.521, "c": 4.114}, "sites": [["La", "4c", 0, 0.0985, 0.25], ["La", "4c", 0, 0.3077, 0.25], ["Se", "4c", 0, 0.1737, 0.25], ["Se", "4c", 0, 0.3806, 0.25], ["Se", "4c", 0, 0.5412, 0.25], ["Se", "4c", 0, 0.75, 0.25], ["Se", "4c", 0, 0.9587, 0.25]], "relaxed_in": "r²SCAN+rVV10", "starting_structure": "a guess, made by putting other elements into another crystal's structure, and relaxing or resizing it with learned potentials"}, "ground_state": {"method": "r²SCAN+rVV10", "program": "our DFT code", "energy_above_hull_meV_per_atom": 67, "magnetic_order": "none"}, "run_times": {"this_property": ["Our DFT code, r²SCAN+rVV10 single point with Bader charges (14 atoms, 280 k-points): 93 s on 16 vCPUs (Intel Xeon)."]}}